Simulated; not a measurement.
{"formula": "Sr3Ru(CN)3", "space_group": "P6_3/m", "property": "orbital make-up of the electronic states", "method": {"name": "r²SCAN, with Löwdin's projections of the states", "program": "our DFT code", "known_error": "In our tests on 61 crystals, our DFT code and VASP agreed within 0.05 eV on a centre and 1 point on a share nine times in ten, but another choice of orbitals often changes a share by 10 to 60% of itself, and typically moves a centre by 0.1 eV, or by 0.3 for an early metal's d and 0.7 for a metal's p."}, "notes": ["Our DFT code projects the states on free atoms' orbitals, made orthogonal by Löwdin's method, and our own script averages over energy, so counts and shares are approximate.", "A shell's centre is the mean energy of the middle 80% of its filled states, over all its element's atoms, and its marks are the means around their 10% and 90% points. Its count includes its share of the bonds, so a formally empty shell has one too.", "What a shell has below the lowest energy that is counted, as in the 2s bands of N, O and F, is left out, so its count can be short.", "Energies are from the valence-band top, and states are counted down to −12 eV. A shell may have gaps between its marks, so its centre is a mean and needn't be a level. Weight in a distant band can pull a mark far out, and the centre too.", "The shares of the highest filled and the lowest empty state are means over any states that are degenerate with them. Those within 0.3 eV can differ, since a flatter band nearby can outweigh that state.", "The rest of the states lies in shells that aren't named, such as most elements' outer s, or in no orbital, as between the atoms. Most metals' empty p shells aren't projected on, so their neighbours' counts and shares take in part of that weight.", "The empty d shell of Sr is projected on for the shares, and not for the counts.", "The d shell of Sr is wide enough to take in part of the neighbours' states, so its weight in the filled states can be too high.", "The remaining notes are on the crystal's structure and ground state.", "r²SCAN can choose the wrong magnetic order, or give one to a crystal that really has none."], "structure": {"cell": {"a": 8.905, "c": 5.43}, "sites": [["Sr", "6h", 0.3666, 0.0682, 0.25], ["Ru", "2c", "1/3", "2/3", 0.25], ["C", "6h", 0.1415, 0.7038, 0.25], ["N", "6h", 0.0266, 0.7426, 0.25]], "relaxed_in": "r²SCAN", "starting_structure": "a guess, made by putting other elements into another crystal's structure, and relaxing or resizing it with learned potentials"}, "values": {"filled_shells": {"Ru 4d": {"electrons_per_atom": 7.4, "centre_eV": -2.25, "lower_mark_eV": -7.0, "upper_mark_eV": -0.8}, "C 2p": {"electrons_per_atom": 2.8, "centre_eV": -5.48, "lower_mark_eV": -7.7, "upper_mark_eV": -2.3}, "N 2p": {"electrons_per_atom": 4.0, "centre_eV": -4.99, "lower_mark_eV": -7.2, "upper_mark_eV": -1.1}}, "shares_within_0.3_eV_of_the_valence_band_top_percent": {"Sr 4d": 41, "N 2p": 24, "C 2p": 21, "Ru 4d": 3, "the rest": 11}, "shares_within_0.3_eV_of_the_conduction_band_bottom_percent": {"Sr 4d": 39, "N 2p": 25, "C 2p": 21, "Ru 4d": 1, "the rest": 13}, "shares_of_the_highest_filled_state_percent": {"Sr 4d": 36, "N 2p": 26, "C 2p": 22, "Ru 4d": 3, "the rest": 13}, "shares_of_the_lowest_empty_state_percent": {"Sr 4d": 44, "N 2p": 23, "C 2p": 18, "Ru 4d": 1, "the rest": 14}}, "ground_state": {"method": "r²SCAN", "program": "our DFT code", "energy_above_hull_meV_per_atom": 0, "magnetic_order": "antiferromagnetic"}, "notes_on_the_results": {"notes": ["The remaining notes are on the crystal's structure and ground state.", "Each spin is spread over several atoms or lies between them. The spin density's absolute value adds up to 1.15 μB per formula unit, and the moments within atomic spheres, without their signs, to 0.26. The state that counts as parallel spins has a net moment of 0.99 μB per formula unit, though part of that state's own spin density is opposed, so that its absolute value adds up to 1.30."]}, "run_times": {"this_property": ["Our DFT code, r²SCAN single point with density of states, 2 runs (40 atoms, 5×5×5 k-mesh, 8×8×8 k-mesh for the density of states, spin-polarised): 7.2 to 26 min each on 16 vCPUs (Intel Xeon).", "Of these, the runs added for the analysis of the shells (methods run: r²SCAN) used 6.9 vCPU-hours.", "A calculation may also rest on runs that weren't added for it."]}}